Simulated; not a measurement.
{"series": "Paramagnetic pairs with P on a site of N in wurtzite GaN, at the charge -1", "what_changes": "its partner (a small v is a vacancy)", "about": "These values are gathered from the members' own records, and the series may have further members that aren't given here. A pair of members is compared in the methods that have both. The methods disagree on it if two put it in opposite orders, each by more than any stated margin, and it's otherwise too close to tell if one is within that margin. Signs are counted likewise. A percentage is null where the mean size is within the margin. Agreement between methods doesn't show that they're right.", "quantities": [{"quantity": "the principal hyperfine coupling of ⁶⁹Ga, for the shell and along the axis where it's largest in HSE06, in MHz", "methods_and_checks": ["These are calculated by DFT in VASP, in HSE06, a dielectric-dependent PBE0, r²SCAN and PBEsol, all at HSE06's static structure, with no spin–orbit coupling. Even in the hybrids, a small isotropic part can be off by tens of per cent or more for that reason, as each record's tests on radicals show. Each cell has one k-point. For the same spin density a coupling goes as 1/S. Against measured couplings, HSE06's median error in size was 7% for nuclei other than transition-metal guests' own, which passed our check, and 39% for those, which missed it: d³ and d⁵ ions were too small, and the d⁷ and d⁸ ions of Co, Ni and Cu too large."], "members": [{"member": "Fe_Ga, S = 2", "HSE06": 15.3, "DD-PBE0": 16.6, "r²SCAN": 18.2, "PBEsol": 21.6}, {"member": "Li_Ga, S = 1/2", "HSE06": -27.0, "DD-PBE0": -25.2, "r²SCAN": -30.1, "PBEsol": -14.6}], "agreement": {"margin": 1.0, "all methods": {"on_each_member's_sign": {"agree": 2, "disagree": 0}, "on_each_pair's_order": {"agree": 1, "disagree": 0}}, "DD-PBE0 against HSE06": {"on_each_member's_sign": {"agree": 2, "disagree": 0}, "on_each_pair's_order": {"agree": 1, "disagree": 0}, "mean_difference": 1.55, "mean_absolute_difference_as_percent_of_the_mean_size": 7.3, "mean_absolute_difference_in_changes_between_members_as_percent_of_their_mean_size": 1.2}, "r²SCAN against HSE06": {"on_each_member's_sign": {"agree": 2, "disagree": 0}, "on_each_pair's_order": {"agree": 1, "disagree": 0}, "mean_difference": -0.1, "mean_absolute_difference_as_percent_of_the_mean_size": 14.2, "mean_absolute_difference_in_changes_between_members_as_percent_of_their_mean_size": 14.2}, "PBEsol against HSE06": {"on_each_member's_sign": {"agree": 2, "disagree": 0}, "on_each_pair's_order": {"agree": 1, "disagree": 0}, "mean_difference": 9.35, "mean_absolute_difference_as_percent_of_the_mean_size": 44.2, "mean_absolute_difference_in_changes_between_members_as_percent_of_their_mean_size": 14.4}}}, {"quantity": "the principal hyperfine coupling of ¹⁴N, for the shell and along the axis where it's largest in HSE06, in MHz", "methods_and_checks": ["These are calculated by DFT in VASP, in HSE06, a dielectric-dependent PBE0, r²SCAN and PBEsol, all at HSE06's static structure, with no spin–orbit coupling. Even in the hybrids, a small isotropic part can be off by tens of per cent or more for that reason, as each record's tests on radicals show. Each cell has one k-point. For the same spin density a coupling goes as 1/S. Against measured couplings, HSE06's median error in size was 7% for nuclei other than transition-metal guests' own, which passed our check, and 39% for those, which missed it: d³ and d⁵ ions were too small, and the d⁷ and d⁸ ions of Co, Ni and Cu too large."], "members": [{"member": "Fe_Ga, S = 2", "HSE06": 4.38, "DD-PBE0": 4.61, "r²SCAN": 5.14, "PBEsol": 5.77}, {"member": "Li_Ga, S = 1/2", "HSE06": 20.8, "DD-PBE0": 20.5, "r²SCAN": 23.7, "PBEsol": 19.5}], "agreement": {"margin": 1.0, "all methods": {"on_each_member's_sign": {"agree": 2, "disagree": 0}, "on_each_pair's_order": {"agree": 1, "disagree": 0}}, "DD-PBE0 against HSE06": {"on_each_member's_sign": {"agree": 2, "disagree": 0}, "on_each_pair's_order": {"agree": 1, "disagree": 0}, "mean_difference": -0.035, "mean_absolute_difference_as_percent_of_the_mean_size": 2.1, "mean_absolute_difference_in_changes_between_members_as_percent_of_their_mean_size": 3.2}, "r²SCAN against HSE06": {"on_each_member's_sign": {"agree": 2, "disagree": 0}, "on_each_pair's_order": {"agree": 1, "disagree": 0}, "mean_difference": 1.83, "mean_absolute_difference_as_percent_of_the_mean_size": 14.5, "mean_absolute_difference_in_changes_between_members_as_percent_of_their_mean_size": 13.0}, "PBEsol against HSE06": {"on_each_member's_sign": {"agree": 2, "disagree": 0}, "on_each_pair's_order": {"agree": 1, "disagree": 0}, "mean_difference": 0.045, "mean_absolute_difference_as_percent_of_the_mean_size": 10.7, "mean_absolute_difference_in_changes_between_members_as_percent_of_their_mean_size": 16.4}}}]}